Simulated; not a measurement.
{"formula": "Ba2CrN3", "space_group": "P-1", "property": "orbital make-up of the electronic states", "method": {"name": "r²SCAN, with Löwdin's projections of the states", "program": "our DFT code", "known_error": "In our tests on 61 crystals, our DFT code and VASP agreed within 0.05 eV on a centre and 1 point on a share nine times in ten, but another choice of orbitals often changes a share by 10 to 60% of itself, and typically moves a centre by 0.1 eV, or by 0.3 for an early metal's d and 0.7 for a metal's p."}, "notes": ["Our DFT code projects the states on free atoms' orbitals, made orthogonal by Löwdin's method, and our own script averages over energy, so counts and shares are approximate.", "A shell's centre is the mean energy of the middle 80% of its filled states, over all its element's atoms, and its marks are the means around their 10% and 90% points. Its count includes its share of the bonds, so a formally empty shell has one too.", "What a shell has below the lowest energy that is counted, as in the 2s bands of N, O and F, is left out, so its count can be short.", "Energies are from the valence-band top, and states are counted down to −12 eV, or −17 for Ba 5p. A shell may have gaps between its marks, so its centre is a mean and needn't be a level. Weight in a distant band can pull a mark far out, and the centre too.", "The shares of the highest filled and the lowest empty state are means over any states that are degenerate with them. Those within 0.3 eV can differ, since a flatter band nearby can outweigh that state.", "The rest of the states lies in shells that aren't named, such as most elements' outer s, or in no orbital, as between the atoms. Most metals' empty p shells aren't projected on, so their neighbours' counts and shares take in part of that weight.", "The empty d shell of Ba is projected on for the shares, and not for the counts.", "The d shell of Ba is wide enough to take in part of the neighbours' states, so its weight in the filled states can be too high.", "These states are calculated without spin–orbit coupling, which would split Ba 5p."], "caution": "The crystal's structure or ground state is in some doubt; see the notes after the results.", "values": {"filled_shells": {"Ba 5p": {"electrons_per_atom": 5.9, "centre_eV": -13.11, "lower_mark_eV": -14.7, "upper_mark_eV": -12.1}, "Cr 3d": {"electrons_per_atom": 4.3, "centre_eV": -3.52, "lower_mark_eV": -4.6, "upper_mark_eV": -0.5}, "N 2p": {"electrons_per_atom": 4.2, "centre_eV": -3.04, "lower_mark_eV": -4.4, "upper_mark_eV": -1.5}}, "shares_within_0.3_eV_of_the_valence_band_top_percent": {"Cr 3d": 63, "N 2p": 18, "Ba 5d": 11, "the rest": 8}, "shares_within_0.3_eV_of_the_conduction_band_bottom_percent": {"Ba 5d": 43, "Cr 3d": 38, "N 2p": 15, "the rest": 4}, "shares_of_the_highest_filled_state_percent": {"Cr 3d": 61, "N 2p": 22, "Ba 5d": 10, "the rest": 8}, "shares_of_the_lowest_empty_state_percent": {"Ba 5d": 56, "Cr 3d": 29, "N 2p": 12, "the rest": 3}}, "structure": {"cell": {"a": 5.988, "b": 6.256, "c": 7.027, "alpha": 72.79, "beta": 67.5, "gamma": 63.74}, "sites": [["Ba", "2i", 0.0834, 0.1829, 0.1681], ["Ba", "2i", 0.34, 0.5591, 0.3065], ["Cr", "2i", 0.3671, 0.056, 0.6759], ["N", "2i", 0.1422, 0.3383, 0.732], ["N", "2i", 0.3169, 0.9221, 0.4968], ["N", "2i", 0.4046, 0.8493, 0.8932]], "relaxed_in": "r²SCAN", "starting_structure": "a guess, made by putting other elements into another crystal's structure, and relaxing or resizing it with learned potentials"}, "ground_state": {"method": "r²SCAN", "program": "our DFT code", "energy_above_hull_meV_per_atom": 0, "magnetic_order": "none"}, "notes_on_the_results": {"notes": ["The highest energy at which Ba 5p holds most of the states is −11.99 eV, and the next band begins 7.10 eV above that.", "The remaining notes are on the crystal's structure and ground state.", "Learned potentials relaxed some other structures of this formula and put them higher, and DFT didn't calculate them, so one may still be lower.", "At its size, the gap in r²SCAN is typically 20 to 40% too narrow, by our tests, and can be under half the real one."]}, "run_times": {"this_property": ["Our DFT code, r²SCAN single point with density of states, 2 runs (12 atoms, 180 k-points, 990-point k-mesh for the density of states): 45 to 86 s each on 16 vCPUs (AMD EPYC).", "Of these, the runs added for the analysis of the shells (methods run: r²SCAN) used 12 vCPU-minutes.", "Of these, the runs added for the analysis of the band edges (methods run: r²SCAN) used 23 vCPU-minutes.", "A calculation may also rest on runs that weren't added for it."]}}